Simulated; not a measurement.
{"formula": "Ti2CBi", "space_group": "Pmmn", "property": "plasma frequency and Fermi velocity", "method": {"name": "r²SCAN+rVV10", "program": "The DFT code and BoltzTraP2 26.3.1", "known_error": "In our tests on 28 metals, its plasma frequencies missed the measured ones by 13% in the median and were mostly too high, most of all in the magnets Fe and FeSn, at 1.7 and 2.6 times the measured."}, "notes": ["BoltzTraP2 interpolated the bands from 1016 irreducible k-points. The sums over the Fermi surface are at 300 K, without spin–orbit coupling. The plasma frequency is Drude's, unscreened. All electrons are taken to have one mean free path λ, which isn't calculated. Correlations that make electrons heavier are left out."], "caution": "The crystal's structure or ground state is in some doubt; see the notes after the results.", "values": {"plasma_frequency_eV": 3.29, "rms_fermi_velocity_1e5_m_per_s": 4.57, "resistivity_times_mean_free_path_1e-16_ohm_m2": 22.2, "lowest_plasma_frequency_eV": 1.46, "highest_plasma_frequency_eV": 5.02, "resistivity_times_mean_free_path_along_best_axis_1e-16_ohm_m2": 10.4, "resistivity_times_mean_free_path_along_worst_axis_1e-16_ohm_m2": 92.2}, "structure": {"origin_choice": 2, "cell": {"a": 3.12, "b": 4.242, "c": 10.633}, "sites": [["Ti", "2a", 0.25, 0.25, 0.0589], ["Ti", "2a", 0.25, 0.25, 0.7904], ["C", "2b", 0.25, 0.75, 0.0773], ["Bi", "2a", 0.25, 0.25, 0.353]], "relaxed_in": "r²SCAN+rVV10", "starting_structure": "a guess, made by putting other elements into another crystal's structure, and relaxing or resizing it with learned potentials"}, "ground_state": {"method": "r²SCAN+rVV10", "program": "dft", "energy_above_hull_meV_per_atom": 0, "magnetic_order": "none"}, "notes_on_the_results": {"notes": ["The plasma frequency is 5.02 eV along a, 2.26 along b and 1.46 along c, with a root mean square of 3.29. On their own k-mesh, these sums have 0.35 states per eV and atom at the Fermi level.", "The resistivity times λ is 10.4 × 10⁻¹⁶ Ω m² along a, 35.5 along b and 92.2 along c, with a harmonic mean of 22.2.", "The remaining notes are on the crystal's structure and ground state.", "The crystal's relaxation moved far from the starting structure.", "The crystal's relaxation began in space group P2_1/m with 8 atoms in the primitive cell, and ended within 0.03 Å of the higher symmetry of space group Pmmn."]}, "run_times": {"this_property": ["r²SCAN+rVV10 single point with band energies, 5 runs (8 atoms, 336 k-points): from 8 s (bands at 153 k-points) to 15 s (bands at 1,016 k-points) on 16 vCPUs (AMD EPYC), summing to 53 s.", "BoltzTraP2, band interpolation and Boltzmann transport, 3 runs (8 atoms, 5 bands): from 2 s (153 irreducible k-points) to 7 s (1,016 irreducible k-points) on 4 vCPUs (AMD EPYC), summing to 12 s.", "Together these used 15 vCPU-minutes."]}}